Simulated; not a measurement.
{"formula": "Cs2NaNdI6", "space_group": "Fm-3m", "property": "effective masses", "method": {"name": "r²SCAN+rVV10 without spin–orbit coupling or phonons, as the bare bands' conductivity masses, averaged over each edge's carriers at 300 K", "program": "Our DFT code and BoltzTraP2 26.3.1", "known_error": "We have no test with 4f electrons in the core, and in our tests against HSE06 with spin–orbit coupling, r²SCAN's mean masses were 8% off for the electrons of 12 semiconductors and 13% off for the holes of nine, which were mostly too light."}, "notes": ["The distance to the next band is the least at one k-point, among the states within 0.1 eV of the edge.", "Spin–orbit coupling on its heavy atoms can change the masses markedly.", "Real 4f levels, which are left out, can lie within the gap, and then take the place of a band edge.", "Spin–orbit coupling splits a degenerate valence top, and in our tests on nine cubic crystals made the holes' density-of-states mass 1.8 times lighter.", "The remaining notes are on the crystal's structure and ground state.", "Nd is calculated as trivalent, with its 4f electrons held in the core, so their moment and levels are left out. Its PAW file is pslibrary's, regenerated with an added f projector that was set by agreement with VASP.", "The gap in r²SCAN+rVV10 is usually too narrow, but the 4f levels that are left out, above all Pr's and Tb's, can really lie inside a wide gap, and make the real one narrower still.", "With spin–orbit coupling a gap in r²SCAN+rVV10 is usually too narrow, so it needn't be nearer the real one than the gap without.", "The ground state's values with spin–orbit coupling are our DFT code's without it, plus the changes that VASP finds in r²SCAN, since our DFT code can't add it with our PAW files that hold 4f electrons in the core."], "caution": "The crystal's structure or ground state is in some doubt; see the notes after the results.", "structure": {"cell": {"a": 12.265}, "sites": [["Cs", "8c", 0.25, 0.25, 0.25], ["Na", "4a", 0, 0, 0], ["Nd", "4b", 0.5, 0.5, 0.5], ["I", "24e", 0.2492, 0, 0]], "relaxed_in": "r²SCAN+rVV10", "starting_structure": "a guess, made by putting other elements into another crystal's structure, and relaxing or resizing it with learned potentials"}, "values": {"electron_mass_mₑ": 1.3, "electron_density_of_states_mass_mₑ": 3.8, "effective_density_of_conduction_states_at_300_K_per_cm3": 1.8e+20, "conduction_bottom_at": "Γ", "distance_to_the_next_conduction_band_eV": 0.0, "hole_mass_mₑ": 1.4, "hole_density_of_states_mass_mₑ": 5.4, "effective_density_of_valence_states_at_300_K_per_cm3": 3.2e+20, "valence_top_at": "Γ", "distance_to_the_next_valence_band_eV": 0.0}, "ground_state": {"method": "r²SCAN+rVV10", "program": "our DFT code", "energy_above_hull_meV_per_atom": 27, "magnetic_order_without_4f_moments": "none"}, "notes_on_the_results": {"notes": ["Three bands meet at the conduction bottom, to within 5 meV.", "Three bands meet at the valence top, to within 5 meV.", "The remaining notes are on the crystal's structure and ground state.", "The ground state's band edges weren't searched for again with spin–orbit coupling, so its gap with that may be too wide."]}, "run_times": {"this_property": ["Our DFT code, r²SCAN+rVV10 single point with band energies, 2 runs (10 atoms, 3×3×3 k-mesh): 11 s (bands at 10 k-points) and 12 s (bands at 1 k-point) on 4 vCPUs (Intel Xeon).", "Our DFT code, r²SCAN+rVV10 single point with band energies, 5 runs (10 atoms, 3×3×3 k-mesh): from 6 s (bands at 37 k-points) to 48 s (bands at 320 k-points) on 16 vCPUs (Intel Xeon), summing to 2.0 min.", "BoltzTraP2, band interpolation and Boltzmann transport (10 atoms, 9 bands, 229 irreducible k-points): 8 s on 4 vCPUs (AMD EPYC).", "Together these used 35 vCPU-minutes."]}}